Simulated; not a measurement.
{"formula": "TaNi6Zn", "space_group": "P4/mmm", "property": "magnetic ground state among collinear orders", "method": {"name": "r²SCAN", "program": "dft", "known_error": "On metals of V to Ni other than oxides and halides in our tests, it told rightly whether a magnet has a net moment or is an antiferromagnet in 82 of 96, made strong magnets' net moments 14% too large on average, and gave moments to 13 of 22 that have no magnetic order. Its competing phases and elements may have used any of our builds. Put on one zero, their energies agreed within 0.13 meV per atom in nine of ten, but about one magnetic run in fifty ended in another state."}, "notes": ["The moments are spins alone, and a site's is that within a sphere whose radius is about 0.4 of its atom's shortest bond.", "A label such as Ni2 counts that element's sites, in the structure's order.", "The values with spin–orbit coupling rest on a further run, with no atom moved and the spins started along c. All the others leave it out.", "Moments that are too large can reverse the polarisation's sign, as they do in iron.", "In our tests r²SCAN made most magnetic metals' net moments too large, a few by over half. A weak moment can be several times too large, and even a large one may not be real."], "caution": "Some of these results are doubtful; see the notes after them.", "structure": {"cell": {"a": 3.607, "c": 7.05}, "sites": [["Ta", "1a", 0, 0, 0], ["Ni", "1c", 0.5, 0.5, 0], ["Ni", "1d", 0.5, 0.5, 0.5], ["Ni", "4i", 0, 0.5, 0.2547], ["Zn", "1b", 0, 0, 0.5]], "relaxed_in": "r²SCAN", "starting_structure": "a guess, made by putting other elements into another crystal's structure, and relaxing or resizing it with learned potentials"}, "values": {"magnetic_order": "ferromagnetic", "kind_of_order_is_decided_in_this_method": true, "net_moment_μB_per_formula_unit": 0.54, "magnetisation_T": 0.069, "site_moments_μB": {"Ta": -0.04, "Ni2": 0.3, "Ni3": 0.1}, "spin_polarisation_at_fermi_level_percent": -78, "with_spin_orbit": {"sizes_of_spin_moments_μB": {"Ni": {"from": 0.01, "to": 0.31}}, "net_spin_moment_μB_per_formula_unit": 0.55}, "without_it_on_the_same_k_points": {"sizes_of_spin_moments_μB": {"Ni": {"from": 0.01, "to": 0.32}}, "net_spin_moment_μB_per_formula_unit": 0.55}, "list_of_orders": [{"order": "parallel spins", "energy_meV_per_magnetic_atom": 0}, {"order": "spins opposed in none of the Ni2–Ni2 pairs at 3.61 Å and all at 7.05 Å", "energy_meV_per_magnetic_atom": 5.8}, {"order": "spins opposed in half of the Ni2–Ni2 pairs at 3.61 Å and none at 7.05 Å (0.2 μB on Ni)", "energy_meV_per_magnetic_atom": 8.6}, {"order": "no moments", "energy_meV_per_magnetic_atom": 12.4}]}, "ground_state": {"method": "r²SCAN", "program": "dft", "energy_above_hull_meV_per_atom": 0}, "notes_on_the_results": {"notes": ["By their coarse meshes of k-points, the list's energies can be several meV off.", "The polarisation is averaged over about 0.1 eV, and is negative since it favours the minority spin.", "DFT often gives a metal weak moments that the real one lacks, so this one's may not be real.", "This is the lowest state found from seven collinear starts. The list's distances and energies, per magnetic atom, are from rougher runs with fewer k-points, on the structure relaxed from parallel spins. With the full k-points, and relaxed only where that promised a gain, the best other state lies 6.2 meV per magnetic atom higher. The atoms that count as magnetic here are 1/6 of the Ni."]}}